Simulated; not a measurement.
{"material": "Fd-3m MgSc₂S₄(100) on I4/mmm Ba₂HfS₄(001)", "family": "junctions of semiconductors and insulators", "design": {"substrate": "Ba2HfS4", "film": "MgSc2S4", "fit": 1}, "method": "One abrupt interface between two stoichiometric slabs in vacuum, at 0 K, with the film strained to the substrate. Indices are on the axes of each space group's standard setting. Each crystal was relaxed beforehand in r²SCAN+rVV10 in VASP. The learned potential PET-MAD ranked its faces and endings, and with D3 chose the arrangement, and but for magnetic metals and some other magnets set the film's thinning and inner displacements and each slab's far face, which DFT holds as they are. r²SCAN+rVV10 in our DFT code (PAW, 480 eV, dipole correction) relaxed up to 6 Å on each side of the interface, and the same atoms of each slab alone, for up to three pairs of endings. The values are those of the pair with the highest work of separation less the cost of its two cuts, which is the potential's less what the bare slabs gain in DFT. A further search with PET-MAD and D3 then tried MgSc₂S₄(100) ending in a chessboard of its tetrahedral cations, which needs a doubled cell. Its best pair of endings was relaxed in the same way, with its next if that was within 0.5 J/m², unless the potential put them over 1.5 J/m² behind the first search's best. They're ranked against single points of the first search's leading pair on that build, whose relaxed bare substrate they use where they share it. In that ranking the cuts' costs are from the bare slabs' DFT energies, with the potential's allowance for one face of a slab having relaxed more than the other. Any lead of under 0.4 J/m² then counts as a tie. Band edges are those of the unstrained bulk crystals in HSE06, plus any spin–orbit shift, lined up by the atoms' potentials in each slab's middle, and followed to the interface along any field there. The spin–orbit shifts of Ba₂HfS₄ are from r²SCAN in VASP.", "check_against_measurements": {"summary": "The valence offsets were compared with published measurements on 103 pairs, whatever face was measured, and the conduction offsets on 40, many of them derived from measured gaps. They were 0.91 and 0.93 eV off (root mean square). Half of the valence offsets were within 0.38 eV, but 19 missed by over 1 eV, and the worst by 3.9 eV. Sorted afterwards, those with a face that is said to be made neutral by a partly filled plane, or with a warning of a field, did no better than predicting no change, and those with a gap of over 6 eV were about 1.2 eV off. The work and the dipole are unchecked. About a fifth of the library was added after this comparison: most of its magnets, ordered alloys and semimetals, every crystal of over 24 atoms, and those with Pr, Nd or a noble gas.", "properties": {"valence offset": {"bar": "missed, with a mean error in a change of 0.92 eV, against a bar of 0.35 and 1.76 for predicting no change", "least_change_taken_as_resolved": "0.95 eV"}, "conduction offset": {"bar": "missed, with a mean error in a change of 0.70 eV, against a bar of 0.35 and 1.42 for predicting no change", "least_change_taken_as_resolved": "0.95 eV"}}}, "known_limit": "Our DFT code often warns that a k-mesh, which is shifted off Γ, lacks the crystal's symmetry. For 107 bulk crystals with that warning, the HSE06 gaps were within 0.1 eV of VASP's. Its effect on the slabs is untested.", "warnings": ["Nothing tests how far the two crystals would react in time, or whether this interface could be grown. Other faces, endings or oxygen contents can give very different values."], "caution": "Some of these results are doubtful; see the notes after them.", "substrate": {"formula": "Ba2HfS4", "space_group": "I4/mmm", "lattice_lengths_A": [4.922, 4.922, 15.737], "face": "(001)", "cells_in_the_ending": 1, "outer_planes_before_relaxing": "S, Ba at 0.3 Å, HfS₂ at 2.6 Å", "on_the_relaxed_bare_face": "each element's outermost atom lies at a depth of 0.0 Å for S, 0.4 Å for Ba and 2.5 Å for Hf", "hse06_gap_eV": 1.62, "r2scan_rvv10_gap_without_spin_orbit_coupling_eV": 1.15, "spin_orbit_coupling_included": true, "bare_ionisation_energy_eV": 4.9, "bare_electron_affinity_eV": 3.28}, "film": {"formula": "MgSc2S4", "space_group": "Fd-3m", "lattice_lengths_A": [10.634, 10.634, 10.634], "face": "(100)", "cells_in_the_ending": 2, "outer_planes_before_relaxing": "Mg, Sc₄S₈ at 1.3 Å, Mg₂ at 2.7 Å", "on_the_relaxed_bare_face": "each element's outermost atom lies at a depth of 0.0 Å for S, 0.3 Å for Sc and 0.4 Å for Mg", "note": "The lattice lengths are the unstrained crystal's, and the bare levels the strained film's.", "hse06_gap_eV": 2.61, "r2scan_rvv10_gap_without_spin_orbit_coupling_eV": 1.96, "spin_orbit_coupling_included": false, "bare_ionisation_energy_eV": null, "bare_electron_affinity_eV": null}, "fit": "2 cells of MgSc₂S₄(100) on 5 of Ba₂HfS₄(001), with [010] along [2-10], in 121.1 Å² and 203 atoms; the film is strained by +3.5% and +3.5% in the plane and −4.2% along its normal", "values": {"valence_offset_eV": -0.18, "conduction_offset_eV": 0.8, "work_of_separation_J_per_m2": 0.7, "shortest_distance_across_A": 2.48, "interface_dipole_eV": null, "alignment": "straddling (type I), with the lower conduction edge in Ba₂HfS₄ and the higher valence edge in Ba₂HfS₄"}, "standard_errors": {}, "definitions": {"valence_offset_eV": "The film's valence edge less the substrate's.", "conduction_offset_eV": "The film's conduction edge less the substrate's.", "work_of_separation_J_per_m2": "The energy to part the interface into two relaxed slabs, with the film still strained.", "shortest_distance_across_A": "The shortest distance between an atom of the substrate and one of the film.", "interface_dipole_eV": "How far joining raises the film's levels against the substrate's, from where a common vacuum level puts them."}, "search": ["the learned potential PET-MAD, with D3's dispersion, relaxed 32 placings in its first search and 32 more in its further one, and has a work of separation of 0.72 J/m² for the reported placing", "Ba₂HfS₄ ends, before relaxing and in one cell of its face, in S, Ba at 0.3 Å, HfS₂ at 2.6 Å", "MgSc₂S₄(100) is made neutral by a partly filled outer plane, and ends, before relaxing and in 2 cells of its face, in Mg, Sc₄S₈ at 1.3 Å, Mg₂ at 2.7 Å"], "other_endings": null, "bonding": "shortest distance across 2.48 Å (Mg–S, the film's atom first); contacts within 1.17 times their covalent radii and 0.7 Å of both atoms' shortest: Mg–S 0.8 per nm² at 2.48 Å, Sc–S 2.5 per nm² at 2.58–2.70 Å, S–Ba 5.0 per nm² at 3.11–3.70 Å, Sc–Ba 0.8 per nm² at 3.56 Å", "structure": {"cell_A": [[4.922, 9.844, 0.0], [-9.844, 4.922, 0.0], [0.0, 0.0, 51.84]], "symbols": "S Ba Hf S S Ba S S Ba Hf S S Ba S S Ba Hf S S Ba S S Ba Hf S S Ba S S Ba Hf S S Ba S S Ba Hf S S Ba S S Ba Hf S S Ba S S Ba Hf S S Ba S S Ba Hf S S Ba S S Ba Hf S S Ba S S Ba Hf S S Ba S S Ba Hf S S Ba S S Ba Hf S S Ba S S Ba Hf S S Ba S S Ba Hf S S Ba S Mg S S S S Sc Sc Sc Sc S S S S Mg Mg S S S S Sc Sc Sc Sc S S S S Mg Mg S S S S Sc Sc Sc Sc S S S S Mg Mg S S S S Sc Sc Sc Sc S S S S Mg Mg S S S S Sc Sc Sc Sc S S S S Mg Mg S S S S Sc Sc Sc Sc S S S S Mg Mg S S S S Sc Sc Sc Sc S S S S Mg", "substrate_atoms": 105, "positions_from_the_learned_potential_A": [[-0.0, 9.84, 6.55], [-2.46, 7.38, 6.97], [0.0, 9.84, 9.07], [-2.46, 9.84, 9.11], [0.0, 7.38, 9.11], [-2.46, 7.38, 11.34], [-0.0, 9.84, 11.66], [-2.46, 7.38, 14.42], [-0.0, 9.84, 14.74], [-2.46, 7.38, 16.98], [-0.0, 7.38, 16.98], [-2.46, 9.84, 16.98], [-4.92, 4.92, 19.21], [-2.46, 7.38, 19.53], [-0.0, 9.84, 22.29], [-2.46, 7.38, 22.61], [-4.94, 4.88, 24.84], [-2.46, 4.87, 25.08], [-4.89, 7.33, 24.9], [-2.33, 7.43, 27.06], [-5.28, 4.66, 27.43], [-4.93, 4.92, 6.55], [-2.46, 12.3, 6.97], [-4.92, 4.92, 9.07], [-7.38, 4.92, 9.11], [-4.92, 2.46, 9.11], [-2.46, 12.31, 11.34], [-4.92, 4.92, 11.66], [-2.46, 12.31, 14.42], [-4.92, 4.92, 14.74], [-2.46, 12.31, 16.98], [-0.0, 12.31, 16.98], [-7.38, 4.92, 16.98], [-4.92, 9.84, 19.21], [-2.46, 12.31, 19.53], [-4.92, 4.92, 22.29], [-2.46, 12.31, 22.61], [-4.91, 9.81, 24.82], [-2.46, 9.83, 24.74], [-4.93, 12.28, 24.78], [-2.57, 12.22, 26.98], [-4.72, 9.75, 27.35], [-4.93, 9.84, 6.55], [-7.38, 7.38, 6.97], [-4.92, 9.84, 9.07], [-7.38, 9.84, 9.11], [-4.92, 7.38, 9.11], [-7.38, 7.38, 11.34], [-4.92, 9.84, 11.66], [-7.38, 7.38, 14.42], [-4.92, 9.84, 14.74], [-7.38, 7.38, 16.98], [-4.92, 7.38, 16.98], [2.46, 4.92, 16.98], [-9.84, 4.92, 19.21], [-7.38, 7.38, 19.53], [-4.92, 9.84, 22.29], [-7.38, 7.38, 22.61], [-0.01, 0.02, 24.86], [-7.4, 4.94, 24.76], [0.0, 2.51, 24.99], [-7.36, 7.19, 27.07], [4.81, 9.8, 27.3], [4.92, 9.84, 6.55], [2.46, 7.38, 6.97], [-4.92, 14.76, 9.07], [2.46, 9.84, 9.11], [-4.92, 12.3, 9.11], [2.46, 7.38, 11.34], [4.92, 9.84, 11.66], [2.46, 7.38, 14.42], [4.92, 9.84, 14.74], [2.46, 7.38, 16.98], [-4.92, 12.31, 16.98], [2.46, 9.84, 16.98], [0.0, 4.92, 19.21], [2.46, 7.38, 19.53], [4.92, 9.84, 22.29], [2.46, 7.38, 22.61], [0.03, 4.96, 24.89], [-7.36, 9.78, 24.88], [0.0, 7.41, 24.7], [2.58, 7.53, 27.01], [0.23, 5.43, 27.42], [-0.0, 4.92, 6.55], [-2.46, 2.46, 6.97], [0.0, 4.92, 9.07], [-2.46, 4.92, 9.11], [0.0, 2.46, 9.11], [-2.46, 2.46, 11.34], [-0.0, 4.92, 11.66], [-2.46, 2.46, 14.42], [-0.0, 4.92, 14.74], [-2.46, 2.46, 16.98], [-0.0, 2.46, 16.98], [-2.46, 4.92, 16.98], [0.0, 9.84, 19.21], [-2.46, 2.46, 19.53], [-0.0, 4.92, 22.29], [-2.46, 2.46, 22.61], [-0.0, 9.84, 24.79], [2.44, 9.88, 24.78], [0.02, 12.29, 24.79], [-2.51, 2.33, 27.28], [-0.08, 9.89, 27.35], [1.62, 4.49, 44.87], [-1.66, 7.44, 45.29], [2.49, 8.82, 45.29], [-9.09, 5.1, 45.29], [-4.94, 6.48, 45.28], [-1.52, 1.29, 45.03], [-2.81, 5.19, 45.02], [-3.79, 8.74, 45.03], [-5.08, 12.63, 45.02], [-6.04, 10.15, 45.26], [-0.56, 3.77, 45.26], [-3.63, 2.75, 45.23], [-2.96, 11.17, 45.24], [0.38, 8.24, 44.18], [-6.98, 5.68, 44.18], [-2.67, 4.91, 42.57], [-3.93, 9.0, 42.57], [-5.04, 12.33, 42.57], [-1.56, 1.59, 42.57], [-0.36, 3.84, 42.65], [-3.99, 2.63, 42.78], [-2.61, 11.29, 42.78], [-6.24, 10.08, 42.65], [-0.27, 10.18, 42.74], [1.09, 6.11, 42.85], [-7.68, 7.81, 42.85], [-6.33, 3.74, 42.74], [-3.3, 6.96, 41.39], [4.08, 9.42, 41.39], [-6.55, 9.98, 40.17], [-2.51, 11.32, 40.17], [-4.09, 2.6, 40.17], [-0.05, 3.94, 40.17], [-6.37, 3.88, 40.18], [-7.61, 7.58, 40.18], [1.01, 6.35, 40.18], [-0.22, 10.04, 40.18], [-1.28, 7.63, 40.19], [-5.32, 6.29, 40.19], [-8.66, 5.17, 40.19], [2.06, 8.75, 40.19], [-4.53, 10.65, 38.91], [-2.07, 3.27, 38.91], [-7.55, 7.4, 37.62], [0.95, 6.52, 37.62], [-0.16, 9.86, 37.62], [-6.43, 4.06, 37.62], [-5.14, 6.35, 37.63], [-8.84, 5.11, 37.63], [2.24, 8.81, 37.63], [-1.45, 7.58, 37.63], [-5.2, 12.67, 37.64], [-3.86, 8.63, 37.65], [-2.74, 5.29, 37.64], [-1.4, 1.25, 37.65], [1.62, 4.5, 36.36], [-0.84, 11.88, 36.36], [-1.63, 7.52, 35.08], [2.41, 8.86, 35.08], [-9.01, 5.06, 35.08], [-4.97, 6.4, 35.08], [-1.45, 1.42, 35.09], [-2.68, 5.11, 35.09], [-3.91, 8.81, 35.09], [-5.14, 12.5, 35.09], [-6.2, 10.09, 35.1], [-0.4, 3.83, 35.1], [-3.74, 2.71, 35.1], [-2.86, 11.21, 35.1], [0.4, 8.2, 33.79], [-6.96, 5.62, 33.85], [-2.64, 4.86, 32.54], [-4.01, 9.1, 32.47], [-5.07, 12.37, 32.51], [-1.49, 1.48, 32.53], [-0.3, 3.81, 32.58], [-3.88, 2.53, 32.51], [-2.62, 11.35, 32.49], [-6.49, 10.2, 32.59], [-0.3, 10.18, 32.53], [0.92, 6.13, 32.56], [-7.66, 7.83, 32.98], [-6.18, 3.74, 32.48], [-3.19, 6.96, 31.51], [4.16, 9.39, 31.03], [-6.77, 9.91, 30.08], [-2.5, 11.21, 29.96], [-4.05, 2.5, 29.99], [0.0, 3.61, 30.12], [-5.87, 4.37, 29.96], [-7.59, 7.52, 30.63], [0.71, 6.11, 29.98], [-0.15, 9.91, 29.93], [-1.39, 7.61, 30.02], [-5.16, 6.81, 30.04], [-8.25, 5.2, 30.05], [2.03, 8.5, 29.95], [-4.36, 9.57, 29.79]], "relaxed_positions_A": [[-0.0, 9.84, 6.55], [-2.46, 7.38, 6.97], [0.0, 9.84, 9.07], [-2.46, 9.84, 9.11], [0.0, 7.38, 9.11], [-2.46, 7.38, 11.34], [0.0, 9.84, 11.66], [-2.46, 7.38, 14.42], [0.0, 9.84, 14.74], [-2.46, 7.38, 16.98], [0.0, 7.38, 16.98], [-2.46, 9.84, 16.98], [-4.92, 4.92, 19.21], [-2.46, 7.38, 19.53], [0.0, 9.84, 22.29], [-2.46, 7.38, 22.61], [-4.94, 4.88, 24.84], [-2.46, 4.88, 25.07], [-4.9, 7.34, 24.91], [-2.34, 7.43, 27.08], [-5.26, 4.64, 27.43], [-4.93, 4.92, 6.55], [-2.46, 12.3, 6.97], [-4.92, 4.92, 9.07], [-7.38, 4.92, 9.11], [-4.92, 2.46, 9.11], [-2.46, 12.31, 11.34], [-4.92, 4.92, 11.66], [-2.46, 12.31, 14.42], [-4.92, 4.92, 14.74], [-2.46, 12.31, 16.98], [0.0, 12.31, 16.98], [-7.38, 4.92, 16.98], [-4.92, 9.84, 19.21], [-2.46, 12.31, 19.53], [-4.92, 4.92, 22.29], [-2.46, 12.31, 22.61], [-4.91, 9.82, 24.82], [-2.45, 9.83, 24.75], [-4.93, 12.29, 24.79], [-2.57, 12.21, 27.0], [-4.73, 9.76, 27.35], [-4.93, 9.84, 6.55], [-7.38, 7.38, 6.97], [-4.92, 9.84, 9.07], [-7.38, 9.84, 9.11], [-4.92, 7.38, 9.11], [-7.38, 7.38, 11.34], [-4.92, 9.84, 11.66], [-7.38, 7.38, 14.42], [-4.92, 9.84, 14.74], [-7.38, 7.38, 16.98], [-4.92, 7.38, 16.98], [2.46, 4.92, 16.98], [-9.84, 4.92, 19.21], [-7.38, 7.38, 19.53], [-4.92, 9.84, 22.29], [-7.38, 7.38, 22.61], [-0.01, 0.02, 24.86], [-7.4, 4.94, 24.77], [0.0, 2.5, 24.97], [-7.36, 7.2, 27.1], [4.8, 9.81, 27.31], [4.92, 9.84, 6.55], [2.46, 7.38, 6.97], [-4.92, 14.76, 9.07], [2.46, 9.84, 9.11], [-4.92, 12.3, 9.11], [2.46, 7.38, 11.34], [4.92, 9.84, 11.66], [2.46, 7.38, 14.42], [4.92, 9.84, 14.74], [2.46, 7.38, 16.98], [-4.92, 12.31, 16.98], [2.46, 9.84, 16.98], [0.0, 4.92, 19.21], [2.46, 7.38, 19.53], [4.92, 9.84, 22.29], [2.46, 7.38, 22.61], [0.03, 4.96, 24.9], [-7.36, 9.79, 24.88], [0.0, 7.41, 24.72], [2.58, 7.53, 27.02], [0.21, 5.42, 27.44], [-0.0, 4.92, 6.55], [-2.46, 2.46, 6.97], [0.0, 4.92, 9.07], [-2.46, 4.92, 9.11], [0.0, 2.46, 9.11], [-2.46, 2.46, 11.34], [0.0, 4.92, 11.66], [-2.46, 2.46, 14.42], [0.0, 4.92, 14.74], [-2.46, 2.46, 16.98], [0.0, 2.46, 16.98], [-2.46, 4.92, 16.98], [0.0, 9.84, 19.21], [-2.46, 2.46, 19.53], [0.0, 4.92, 22.29], [-2.46, 2.46, 22.61], [0.0, 9.85, 24.78], [2.44, 9.88, 24.79], [0.01, 12.29, 24.78], [-2.51, 2.35, 27.28], [-0.08, 9.89, 27.36], [1.63, 4.48, 44.89], [-1.66, 7.43, 45.3], [2.49, 8.81, 45.3], [-9.08, 5.09, 45.3], [-4.93, 6.47, 45.3], [-1.51, 1.28, 45.04], [-2.81, 5.17, 45.04], [-3.78, 8.73, 45.04], [-5.08, 12.62, 45.04], [-6.04, 10.14, 45.28], [-0.55, 3.76, 45.28], [-3.63, 2.74, 45.25], [-2.96, 11.16, 45.25], [0.38, 8.22, 44.2], [-6.97, 5.67, 44.2], [-2.67, 4.9, 42.58], [-3.92, 8.99, 42.58], [-5.03, 12.32, 42.58], [-1.56, 1.58, 42.58], [-0.36, 3.82, 42.67], [-3.99, 2.61, 42.8], [-2.6, 11.28, 42.8], [-6.23, 10.07, 42.67], [-0.27, 10.17, 42.75], [1.09, 6.1, 42.87], [-7.68, 7.79, 42.86], [-6.32, 3.73, 42.75], [-3.29, 6.95, 41.4], [4.09, 9.41, 41.4], [-6.54, 9.97, 40.19], [-2.51, 11.31, 40.19], [-4.08, 2.58, 40.19], [-0.04, 3.93, 40.19], [-6.37, 3.87, 40.2], [-7.6, 7.56, 40.2], [1.01, 6.33, 40.2], [-0.22, 10.03, 40.2], [-1.27, 7.62, 40.21], [-5.31, 6.28, 40.21], [-8.66, 5.16, 40.21], [2.07, 8.74, 40.21], [-4.53, 10.64, 38.92], [-2.06, 3.26, 38.92], [-7.54, 7.39, 37.64], [0.96, 6.51, 37.64], [-0.16, 9.85, 37.64], [-6.43, 4.05, 37.64], [-5.14, 6.33, 37.65], [-8.83, 5.1, 37.65], [2.24, 8.8, 37.65], [-1.45, 7.56, 37.65], [-5.2, 12.66, 37.66], [-3.85, 8.62, 37.66], [-2.74, 5.28, 37.66], [-1.39, 1.24, 37.66], [1.63, 4.49, 36.38], [-0.83, 11.87, 36.38], [-1.62, 7.51, 35.09], [2.42, 8.85, 35.09], [-9.0, 5.05, 35.09], [-4.97, 6.39, 35.09], [-1.45, 1.41, 35.1], [-2.68, 5.1, 35.1], [-3.91, 8.8, 35.1], [-5.14, 12.49, 35.1], [-6.2, 10.08, 35.11], [-0.39, 3.82, 35.11], [-3.74, 2.7, 35.11], [-2.85, 11.2, 35.11], [0.4, 8.19, 33.81], [-6.96, 5.62, 33.88], [-2.64, 4.85, 32.56], [-4.01, 9.1, 32.48], [-5.06, 12.36, 32.52], [-1.48, 1.47, 32.55], [-0.3, 3.8, 32.59], [-3.88, 2.52, 32.52], [-2.61, 11.35, 32.5], [-6.49, 10.2, 32.61], [-0.3, 10.17, 32.54], [0.92, 6.12, 32.57], [-7.65, 7.82, 33.0], [-6.17, 3.74, 32.49], [-3.18, 6.97, 31.53], [4.17, 9.38, 31.04], [-6.77, 9.91, 30.09], [-2.49, 11.22, 29.97], [-4.05, 2.49, 30.01], [0.02, 3.59, 30.13], [-5.85, 4.37, 29.97], [-7.58, 7.52, 30.64], [0.7, 6.11, 30.0], [-0.14, 9.91, 29.94], [-1.38, 7.61, 30.04], [-5.15, 6.82, 30.04], [-8.23, 5.19, 30.07], [2.03, 8.49, 29.97], [-4.36, 9.59, 29.8]], "largest_force_eV_per_A": 0.018}, "notes_on_the_results": {"warnings": ["MgSc₂S₄'s bare levels, and so the dipole, are those of its partly filled plane, and may be far from a real surface's. So may the line-up, where the crystals hardly bond.", "The joined cell has rearranged, moving an atom of Mg in MgSc₂S₄ by 1.5 Å, and another search could end elsewhere.", "Alone, the slab of MgSc₂S₄ has rearranged, moving an atom of Mg by 1.7 Å. Its bare levels are that slab's, and the work is measured against it.", "The comparison with measurements was made on an earlier build than this pair's runs, and wasn't repeated on theirs."], "why_null": "Values of bare_ionisation_energy_eV, bare_electron_affinity_eV, interface_dipole_eV and other_endings that aren't known to be sound are left out."}, "run_times": ["structure search with the learned potential PET-MAD and D3 (203 atoms): 637 s on 16 vCPUs (AMD EPYC).", "r²SCAN+rVV10 potentials and edges of a bulk crystal in our DFT code, 2 runs (7 to 14 atoms): 10 s each on 16 vCPUs (AMD EPYC).", "HSE06 band edges of a bulk crystal in our DFT code, 2 runs (7 to 14 atoms): 9 to 12 s each on 16 vCPUs (AMD EPYC).", "r²SCAN+rVV10 relaxation of a slab in our DFT code, 3 runs (98 to 203 atoms): 67 to 542 s each on 16 vCPUs (AMD EPYC).", "r²SCAN+rVV10 single point of a slab in our DFT code, 3 runs (98 to 203 atoms): 76 to 186 s each on 16 vCPUs (AMD EPYC, Intel Xeon).", "structure search with the learned potential PET-MAD and D3 (203 atoms): 415 s on 16 vCPUs (AMD EPYC).", "r²SCAN+rVV10 single point of a slab in our DFT code, 5 runs (98 to 203 atoms): 33 to 156 s each on 8 vCPUs (AMD EPYC).", "potentials and band edges of a bulk crystal in our DFT code, in r²SCAN+rVV10, 2 runs (7 to 14 atoms): 13 to 19 s each on 16 vCPUs (Intel Xeon).", "r²SCAN+rVV10 relaxation of a slab in our DFT code (203 atoms): 348 s on 16 vCPUs (Intel Xeon).", "r²SCAN+rVV10 relaxation of a slab in our DFT code (98 atoms): 34 s on 8 vCPUs (AMD EPYC).", "energies of bare slabs, with their faces cut and relaxed, in the learned potential PET-MAD with D3 (98 atoms): 70 s on 4 vCPUs (AMD EPYC).", "HSE06 band edges of Ba₂HfS₄, at listed points and over the zone, in our DFT code (7 atoms): 13 s on 16 vCPUs (AMD EPYC).", "HSE06 band edges of MgSc₂S₄, at listed points and over the zone, in our DFT code (14 atoms): 20 s on 16 vCPUs (Intel Xeon)."]}